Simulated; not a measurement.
{"formula": "Zr6AuGa", "space_group": "Pm-3", "property": "Bader charges", "method": {"name": "r²SCAN, with Bader's analysis of the density", "program": "our DFT code", "known_error": "In our tests on over 100 crystals, our DFT code's and VASP's mean charges of an element differed by 0.01 e in the median, and by about 0.3 e at most, in perchlorates, where our DFT code's match a calculation with all the electrons."}, "notes": ["A Bader charge is not an oxidation state: in a salt it's usually smaller, and in an alloy it also counts how the atoms share the space.", "Our own script averages the atoms' charges, and gives any maximum of the density on a bond between two like atoms of a non-metal or metalloid to those atoms.", "Electrons between the atoms, as in an electride, count as an atom's unless the density has a maximum there.", "The values leave out spin–orbit coupling."], "values": {"mean_charges_e": {"Zr": 0.66, "Au": -2.36, "Ga": -1.63}, "mean_basin_volumes_Å3": {"Zr": 18.5, "Au": 29.3, "Ga": 25.3}}, "structure": {"cell": {"a": 5.494}, "sites": [["Zr", "6f", 0.2486, 0, 0.5], ["Au", "1a", 0, 0, 0], ["Ga", "1b", 0.5, 0.5, 0.5]], "relaxed_in": "r²SCAN", "starting_structure": "a guess, made by putting other elements into a known structure and scaling its cell"}, "ground_state": {"method": "r²SCAN", "program": "our DFT code", "energy_above_hull_meV_per_atom": 19, "magnetic_order": "none"}, "run_times": {"this_property": ["Our DFT code, r²SCAN single point with Bader charges (8 atoms, 9×9×9 k-mesh): 14 s on 4 vCPUs (AMD EPYC)."]}}